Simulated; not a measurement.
{"material": "P-3m1 TiTe₂(0001) on P4₂/mnm MnF₂(100)", "family": "metals on semiconductors and insulators", "design": {"substrate": "MnF2", "film": "TiTe2", "fit": 1}, "method": "One abrupt interface between two stoichiometric slabs in vacuum, at 0 K, with the film strained to the substrate. Indices are on the axes of each space group's standard setting. Each crystal was relaxed beforehand in r²SCAN+rVV10 in VASP. The learned potential PET-MAD ranked its faces and endings, and with D3 chose the arrangement, and but for magnetic metals and some other magnets set the film's thinning and inner displacements and each slab's far face, which DFT holds as they are. r²SCAN+rVV10 in our DFT code (PAW, 480 eV, dipole correction) relaxed up to 6 Å on each side of the interface, and the same atoms of each slab alone, for up to three pairs of endings. The values are those of the pair with the highest work of separation less the cost of its two cuts, which is the potential's less what the bare slabs gain in DFT. Band edges are those of the unstrained bulk crystals in HSE06, plus any spin–orbit shift from r²SCAN in VASP, lined up by the atoms' potentials in each slab's middle, and followed to the interface along any field there.", "check_against_measurements": {"summary": "The barriers were compared with published measurements on 249 pairs, whatever face was measured and with a pair's two barriers related by its measured gap, and were 0.45 eV off for electrons and 0.53 for holes (root mean square), with the largest misses on wide gaps. Their differences between two substrates under one metal beat predicting none, though for electrons only narrowly without the gaps of over 5 eV, but those between two metals on one substrate didn't: they were 0.44 eV off against 0.38, though 70% of those measured at 0.2 eV or more had the right sign. The works were compared with those of 62 pairs, mostly from liquid drops on ceramics or glass and then raised by 28% (the median by which the solid metals' calculated surface energies exceed their liquids' measured surface tensions), and were 0.76 J/m² too high on average, most of all on nitrides, SiC and diamond, and their differences were worse than predicting none (1.04 against 0.54 J/m²). The dipole is unchecked. Where two metals' barriers were calculated to differ by 0.65 eV or more, the measured difference was typically a third of that, so a ranking of metals is the calculation's, and may not hold in real contacts. The 25 electron barriers that were calculated at 0.6 eV or less, with 1.5 eV or more for holes, were 0.5 eV too low on average. About a fifth of the library was added after this comparison: most of its magnets, ordered alloys and semimetals, every crystal of over 24 atoms, and those with Pr, Nd or a noble gas. Eleven electron barriers with those metals, seven of them Cr's, were then 0.77 eV off, or 0.43 without Cr on BN, which was 2.2 eV too low. Three more were stopped unfinished.", "properties": {"electron barrier": {"bar": "missed, with an error in a change of substrate of 0.63 eV, against a bar of 0.40 and 1.31 for predicting no change", "least_change_taken_as_resolved": "0.65 eV"}, "hole barrier": {"bar": "missed, with an error in a change of substrate of 0.80 eV, against a bar of 0.40 and 1.71 for predicting no change", "least_change_taken_as_resolved": "0.8 eV"}}, "failed": {"a barrier's change between two metals on one substrate": "an error of 0.44 eV, against a bar of 0.40 and 0.38 for predicting no change", "work of separation": "an error in a change of 1.04 J/m², against a bar of 0.45 and 0.54 for predicting no change"}}, "known_limit": "Against measurements of liquid metals on crystals with a gap, this method's works of separation did worse than predicting no change. They are those of ideal, clean faces, and can be many times the measured ones, above all on diamond, SiC and nitrides.", "warnings": ["HSE06 can miss a magnet's gap by over 1 eV. It makes those of iron(III)'s and chromium(III)'s oxides too wide, and those of manganese(II)'s compounds too narrow.", "Nothing tests how far the two crystals would react in time, or whether this interface could be grown. Other faces, endings or oxygen contents can give very different values."], "substrate": {"formula": "MnF2", "space_group": "P4_2/mnm", "lattice_lengths_A": [4.835, 4.835, 3.29], "face": "(100)", "cells_in_the_ending": 1, "outer_planes_before_relaxing": "F, Mn at 0.9 Å, F at 1.9 Å, F at 2.4 Å", "on_the_relaxed_bare_face": "each element's outermost atom lies at a depth of 0.0 Å for F and 0.9 Å for Mn", "space_group_note": "The group is that without the spins. The cell was relaxed in a magnetic order of lower symmetry.", "hse06_gap_eV": 4.82, "r2scan_rvv10_gap_without_spin_orbit_coupling_eV": 2.88, "spin_orbit_coupling_included": false, "bare_ionisation_energy_eV": 7.56, "bare_electron_affinity_eV": 2.74}, "film": {"formula": "TiTe2", "space_group": "P-3m1", "lattice_lengths_A": [3.782, 3.782, 6.66], "face": "(0001)", "cells_in_the_ending": 1, "outer_planes_before_relaxing": "Te, Ti at 1.7 Å", "on_the_relaxed_bare_face": "each element's outermost atom lies at a depth of 0.0 Å for Te and 1.7 Å for Ti", "note": "The lattice lengths are the unstrained crystal's, and the bare levels the strained film's.", "bare_work_function_eV": 5.06}, "fit": "5 cells of TiTe₂(0001) on 4 of MnF₂(100), with [1-100] along [001], in 63.6 Å² and 126 atoms; the film is strained by +2.3% and +0.4% in the plane and −1.2% along its normal", "values": {"electron_barrier_eV": 2.89, "hole_barrier_eV": 1.93, "work_of_separation_J_per_m2": 0.28, "shortest_distance_across_A": 3.1, "interface_dipole_eV": -0.58}, "standard_errors": {}, "definitions": {"electron_barrier_eV": "The substrate's conduction edge less the Fermi level.", "hole_barrier_eV": "The Fermi level less the substrate's valence edge.", "work_of_separation_J_per_m2": "The energy to part the interface into two relaxed slabs, with the film still strained.", "shortest_distance_across_A": "The shortest distance between an atom of the substrate and one of the film.", "interface_dipole_eV": "How far joining raises the film's levels against the substrate's, from where a common vacuum level puts them."}, "search": ["the learned potential PET-MAD, with D3's dispersion, relaxed 32 placings, and has a work of separation of 0.41 J/m² for this one", "MnF₂ ends, before relaxing and in one cell of its face, in F, Mn at 0.9 Å, F at 1.9 Å, F at 2.4 Å", "TiTe₂ ends, before relaxing and in one cell of its face, in Te, Ti at 1.7 Å", "the potential has no spin, and was given Zn in place of Mn", "in the search, magnetic MnF₂ kept its bulk's structure throughout"], "other_endings": [], "bonding": "shortest distance across 3.10 Å (Te–F, the film's atom first); contacts within 1.17 times their covalent radii and 0.7 Å of both atoms' shortest: none", "magnetism": ["bulk MnF₂ is antiferromagnetic, with 4.6 µB on Mn, which came lowest from 7 collinear starts in VASP's r²SCAN before it was relaxed, by 15 meV for each magnetic atom; longer and non-collinear orders weren't tried, and the real crystal's may differ", "in our DFT code's spheres, which differ from VASP's, its magnetic atoms nearest the interface have 4.1 µB on Mn, against 4.1 µB on Mn at the bare face; inside the slab they have 4.2 µB on Mn", "MnF₂'s cells are counted as magnetic ones, and its slab's moments needn't cancel", "with spins started as in the bulk, the joined cell has 0.0 µB, and its parts 0.0"], "moments_of_the_structures_atoms_bohr_magnetons": [-0.07, -4.18, -0.02, 0.02, 4.2, 0.03, -0.03, -4.2, -0.03, 0.03, 4.2, 0.03, -0.03, -4.2, -0.03, 0.03, 4.2, 0.03, -0.03, -4.2, -0.02, 0.02, 4.09, 0.08, -0.07, -4.18, -0.02, 0.02, 4.2, 0.03, -0.03, -4.2, -0.03, 0.03, 4.2, 0.03, -0.03, -4.2, -0.03, 0.03, 4.2, 0.03, -0.03, -4.2, -0.02, 0.02, 4.08, 0.08, -0.07, -4.18, -0.02, 0.02, 4.2, 0.03, -0.03, -4.2, -0.03, 0.03, 4.2, 0.03, -0.03, -4.2, -0.03, 0.03, 4.2, 0.03, -0.03, -4.21, -0.02, 0.02, 4.09, 0.08, -0.07, -4.18, -0.02, 0.02, 4.2, 0.03, -0.03, -4.2, -0.03, 0.03, 4.2, 0.03, -0.03, -4.2, -0.03, 0.03, 4.2, 0.03, -0.03, -4.2, -0.02, 0.02, 4.08, 0.08, -0.0, 0.0, -0.0, 0.0, 0.0, 0.0, -0.0, 0.0, -0.0, 0.0, 0.0, -0.0, -0.0, 0.0, -0.0, 0.0, 0.0, 0.0, -0.0, 0.0, -0.0, 0.0, 0.0, -0.0, -0.0, 0.0, -0.0, 0.0, 0.0, -0.0], "structure": {"cell_A": [[-6.579, 0.0, 0.0], [-3.29, -9.671, 0.0], [0.0, 0.0, 44.8]], "symbols": "F Mn F F Mn F F Mn F F Mn F F Mn F F Mn F F Mn F F Mn F F Mn F F Mn F F Mn F F Mn F F Mn F F Mn F F Mn F F Mn F F Mn F F Mn F F Mn F F Mn F F Mn F F Mn F F Mn F F Mn F F Mn F F Mn F F Mn F F Mn F F Mn F F Mn F F Mn F F Mn F Te Ti Te Te Ti Te Te Ti Te Te Ti Te Te Ti Te Te Ti Te Te Ti Te Te Ti Te Te Ti Te Te Ti Te", "substrate_atoms": 96, "positions_from_the_learned_potential_A": [[-6.58, -3.37, 6.87], [-4.93, -2.42, 7.82], [-6.58, -1.47, 8.77], [-4.93, -3.89, 9.29], [-0.0, -0.0, 10.24], [-4.93, -0.95, 11.19], [-6.58, -3.37, 11.71], [-4.93, -2.42, 12.66], [-6.58, -1.47, 13.6], [-4.93, -3.89, 14.13], [-0.0, -0.0, 15.07], [-4.93, -0.95, 16.02], [-6.58, -3.37, 16.54], [-4.93, -2.42, 17.49], [-6.58, -1.47, 18.44], [-4.93, -3.89, 18.96], [0.0, 0.0, 19.91], [-4.93, -0.95, 20.86], [-6.58, -3.37, 21.38], [-4.93, -2.42, 22.33], [-6.58, -1.47, 23.28], [-4.93, -3.89, 23.8], [-6.58, -4.84, 24.75], [-4.93, -0.95, 25.69], [-3.29, -3.37, 6.87], [-1.64, -2.42, 7.82], [-3.29, -1.47, 8.77], [-1.64, -3.89, 9.29], [-3.29, -0.0, 10.24], [-1.64, -0.95, 11.19], [-3.29, -3.37, 11.71], [-1.64, -2.42, 12.66], [-3.29, -1.47, 13.6], [-1.64, -3.89, 14.13], [-3.29, -0.0, 15.07], [-1.64, -0.95, 16.02], [-3.29, -3.37, 16.54], [-1.64, -2.42, 17.49], [-3.29, -1.47, 18.44], [-1.64, -3.89, 18.96], [-3.29, 0.0, 19.91], [-1.64, -0.95, 20.86], [-3.29, -3.37, 21.38], [-1.64, -2.42, 22.33], [-3.29, -1.47, 23.28], [-1.64, -3.89, 23.8], [-3.29, -4.84, 24.75], [-1.64, -0.95, 25.69], [-6.58, -8.2, 6.87], [-4.93, -7.25, 7.82], [-6.58, -6.31, 8.77], [-4.93, -8.72, 9.29], [-6.58, -4.84, 10.24], [-4.93, -5.78, 11.19], [-6.58, -8.2, 11.71], [-4.93, -7.25, 12.66], [-6.58, -6.31, 13.6], [-4.93, -8.72, 14.13], [-6.58, -4.84, 15.07], [-4.93, -5.78, 16.02], [-6.58, -8.2, 16.54], [-4.93, -7.25, 17.49], [-6.58, -6.31, 18.44], [-4.93, -8.72, 18.96], [-6.58, -4.84, 19.91], [-4.93, -5.78, 20.86], [-6.58, -8.2, 21.38], [-4.93, -7.25, 22.33], [-6.58, -6.31, 23.28], [-4.93, -8.72, 23.8], [-3.29, 0.0, 24.75], [-4.93, -5.78, 25.69], [-3.29, -8.2, 6.87], [-8.22, -7.25, 7.82], [-3.29, -6.31, 8.77], [-8.22, -8.72, 9.29], [-3.29, -4.84, 10.24], [-8.22, -5.78, 11.19], [-3.29, -8.2, 11.71], [-8.22, -7.25, 12.66], [-3.29, -6.31, 13.6], [-8.22, -8.72, 14.13], [-3.29, -4.84, 15.07], [-8.22, -5.78, 16.02], [-3.29, -8.2, 16.54], [-8.22, -7.25, 17.49], [-3.29, -6.31, 18.44], [-8.22, -8.72, 18.96], [-3.29, -4.84, 19.91], [-8.22, -5.78, 20.86], [-3.29, -8.2, 21.38], [-8.22, -7.25, 22.33], [-3.29, -6.31, 23.28], [-8.22, -8.72, 23.8], [0.0, 0.0, 24.75], [-8.22, -5.78, 25.69], [-5.38, -4.66, 37.93], [-4.29, -2.73, 36.24], [-6.49, -2.72, 34.55], [-5.43, -4.66, 31.46], [-4.36, -2.72, 29.77], [-6.55, -2.73, 28.05], [-8.67, -6.59, 37.93], [-7.58, -4.67, 36.24], [-3.2, -4.65, 34.55], [-8.73, -6.59, 31.45], [-7.61, -4.66, 29.76], [-3.25, -4.63, 28.1], [-5.38, -0.79, 37.93], [-7.58, -8.54, 36.24], [-3.2, -8.52, 34.55], [-5.44, -0.78, 31.47], [-7.63, -8.52, 29.76], [-3.26, -8.52, 28.03], [-5.38, -8.53, 37.93], [-4.29, -6.6, 36.24], [-6.49, -6.59, 34.55], [-5.42, -8.53, 31.45], [-4.33, -6.6, 29.75], [-6.55, -6.6, 28.12], [-2.09, -2.72, 37.93], [-1.0, -0.8, 36.24], [-3.2, -0.79, 34.55], [-2.14, -2.72, 31.45], [-1.02, -0.81, 29.76], [-3.26, -0.79, 28.17]], "relaxed_positions_A": [[-6.58, -3.37, 6.87], [-4.93, -2.42, 7.82], [-6.58, -1.47, 8.77], [-4.93, -3.89, 9.29], [0.0, 0.0, 10.24], [-4.93, -0.95, 11.19], [-6.58, -3.37, 11.71], [-4.93, -2.42, 12.66], [-6.58, -1.47, 13.6], [-4.93, -3.89, 14.13], [0.0, 0.0, 15.07], [-4.93, -0.95, 16.02], [-6.58, -3.37, 16.54], [-4.93, -2.42, 17.49], [-6.58, -1.47, 18.44], [-4.93, -3.89, 18.96], [0.0, 0.0, 19.91], [-4.93, -0.97, 20.84], [-6.58, -3.4, 21.42], [-4.94, -2.42, 22.33], [-6.58, -1.4, 23.19], [-4.92, -3.79, 23.91], [-6.58, -4.87, 24.73], [-4.96, -0.9, 25.57], [-3.29, -3.37, 6.87], [-1.64, -2.42, 7.82], [-3.29, -1.47, 8.77], [-1.64, -3.89, 9.29], [-3.29, 0.0, 10.24], [-1.64, -0.95, 11.19], [-3.29, -3.37, 11.71], [-1.64, -2.42, 12.66], [-3.29, -1.47, 13.6], [-1.64, -3.89, 14.13], [-3.29, 0.0, 15.07], [-1.64, -0.95, 16.02], [-3.29, -3.37, 16.54], [-1.64, -2.42, 17.49], [-3.29, -1.47, 18.44], [-1.64, -3.89, 18.96], [-3.29, 0.0, 19.91], [-1.64, -0.97, 20.84], [-3.29, -3.39, 21.41], [-1.64, -2.42, 22.34], [-3.29, -1.41, 23.2], [-1.66, -3.79, 23.91], [-3.29, -4.91, 24.79], [-1.62, -0.93, 25.53], [-6.58, -8.2, 6.87], [-4.93, -7.25, 7.82], [-6.58, -6.31, 8.77], [-4.93, -8.72, 9.29], [-6.58, -4.84, 10.24], [-4.93, -5.78, 11.19], [-6.58, -8.2, 11.71], [-4.93, -7.25, 12.66], [-6.58, -6.31, 13.6], [-4.93, -8.72, 14.13], [-6.58, -4.84, 15.07], [-4.93, -5.78, 16.02], [-6.58, -8.2, 16.54], [-4.93, -7.25, 17.49], [-6.58, -6.31, 18.44], [-4.93, -8.72, 18.96], [-6.58, -4.84, 19.91], [-4.93, -5.8, 20.84], [-6.58, -8.23, 21.41], [-4.93, -7.26, 22.34], [-6.58, -6.23, 23.18], [-4.95, -8.62, 23.92], [-3.29, -0.09, 24.77], [-4.96, -5.73, 25.56], [-3.29, -8.2, 6.87], [-8.22, -7.25, 7.82], [-3.29, -6.31, 8.77], [-8.22, -8.72, 9.29], [-3.29, -4.84, 10.24], [-8.22, -5.78, 11.19], [-3.29, -8.2, 11.71], [-8.22, -7.25, 12.66], [-3.29, -6.31, 13.6], [-8.22, -8.72, 14.13], [-3.29, -4.84, 15.07], [-8.22, -5.78, 16.02], [-3.29, -8.2, 16.54], [-8.22, -7.25, 17.49], [-3.29, -6.31, 18.44], [-8.22, -8.72, 18.96], [-3.29, -4.84, 19.91], [-8.23, -5.8, 20.84], [-3.29, -8.23, 21.41], [-8.22, -7.26, 22.34], [-3.29, -6.25, 23.22], [-8.21, -8.62, 23.91], [-0.0, -0.03, 24.76], [-8.2, -5.76, 25.55], [-5.38, -4.66, 38.07], [-4.29, -2.74, 36.38], [-6.49, -2.72, 34.7], [-5.42, -4.66, 31.46], [-4.35, -2.72, 29.8], [-6.54, -2.74, 28.08], [-8.67, -6.59, 38.07], [-7.58, -4.67, 36.38], [-3.2, -4.66, 34.7], [-8.72, -6.58, 31.46], [-7.61, -4.66, 29.79], [-3.25, -4.63, 28.11], [-5.38, -0.79, 38.07], [-7.58, -8.54, 36.38], [-3.2, -8.52, 34.7], [-5.43, -0.79, 31.47], [-7.63, -8.52, 29.81], [-3.25, -8.53, 28.07], [-5.38, -8.53, 38.07], [-4.29, -6.6, 36.38], [-6.49, -6.59, 34.7], [-5.41, -8.53, 31.46], [-4.34, -6.59, 29.78], [-6.55, -6.62, 28.13], [-2.09, -2.73, 38.07], [-1.0, -0.8, 36.38], [-3.2, -0.79, 34.7], [-2.13, -2.72, 31.46], [-1.04, -0.8, 29.79], [-3.26, -0.78, 28.16]], "largest_force_eV_per_A": 0.066}, "run_times": ["structure search with the learned potential PET-MAD and D3 (126 atoms): 152 s on 16 vCPUs (AMD EPYC).", "r²SCAN+rVV10 potentials and edges of a bulk crystal in our DFT code (6 atoms): 6 s on 16 vCPUs (AMD EPYC).", "HSE06 band edges of a bulk crystal in our DFT code (6 atoms): 20 s on 16 vCPUs (Intel Xeon).", "r²SCAN+rVV10 relaxation of a slab in our DFT code, 3 runs (30 to 126 atoms): 30 to 1,804 s each on 16 vCPUs (AMD EPYC).", "r²SCAN+rVV10 single point of a slab in our DFT code, 2 runs (96 to 126 atoms): 113 to 299 s each on 60 vCPUs (AMD EPYC).", "r²SCAN+rVV10 single point of a slab in our DFT code (30 atoms): 27 s on 16 vCPUs (AMD EPYC)."]}